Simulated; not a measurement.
{"formula": "SrGeOS2", "space_group": "P2_12_12_1", "property": "dielectric response", "method": {"name": "r²SCAN perturbation theory, at 0 K", "program": "dft", "known_error": "In our tests against measurements, in r²SCAN, electronic permittivities of main-group and closed-shell compounds were typically 4% too high (65 crystals), and static ones under 20 were 4% off (85, mostly measured at room temperature)."}, "notes": ["The indices and the reflectance, at normal incidence, hold well below the gap and above the vibrations, and the polarisability is by Clausius and Mossotti's relation. A single permittivity is a mean over directions, and the single index and the reflectance follow from the mean electronic permittivity. The principal indices are listed lowest first, and the birefringence is their spread.", "Tensors have x along a and y in the plane of a and b, and a Born tensor is that of the atom at its site's listed position, with a row for each direction of the field. An element's sites are numbered in the structure's order.", "The listed frequencies are harmonic, at Γ and transverse, with each degenerate set given once. Stability away from Γ wasn't calculated.", "The static permittivity is for a cell that keeps its shape, so it leaves out any part from a piezoelectric strain.", "The remaining notes are on the crystal's structure and ground state.", "The gap in r²SCAN is typically 20 to 30% too narrow, by our tests."], "values": {"static_permittivity": 9.3, "electronic_permittivity": 3.92, "ionic_permittivity": 5.38, "refractive_index": 1.98, "principal_refractive_indices": [1.903, 2.0, 2.031], "birefringence": 0.128, "reflectance_below_the_gap": 0.108, "electronic_polarisability_Å3_per_formula_unit": 13.6, "static_permittivity_tensor": [[8.7, 0, 0], [0, 9.98, 0], [0, 0, 9.2]], "electronic_permittivity_tensor": [[3.62, 0, 0], [0, 4.12, 0], [0, 0, 4.0]], "born_charges_e": [{"site": "Sr", "mean": 2.53, "tensor": [[2.44, 0.17, -0.15], [-0.11, 2.67, 0.03], [0.03, 0.4, 2.48]]}, {"site": "Ge", "mean": 3.05, "tensor": [[2.67, -0.14, 0.18], [0.53, 3.35, 0.04], [-0.4, -0.21, 3.14]]}, {"site": "O", "mean": -2.24, "tensor": [[-2.31, 0.68, -0.97], [0.7, -2.36, 0.38], [-0.84, 0.17, -2.04]]}, {"site": "S1", "mean": -1.72, "tensor": [[-1.36, -0.11, -0.1], [-0.29, -2.2, -0.14], [-0.11, -0.12, -1.59]]}, {"site": "S2", "mean": -1.64, "tensor": [[-1.44, 0.01, 0.16], [-0.02, -1.46, -0.03], [0.33, 0.05, -2.0]]}], "infrared_active_frequencies_cm-1": [44, 48, 67, 74, 78, 84, 92, 96, 110, 120, 126, 130, 142, 142, 144, 159, 166, 168, 184, 190, 193, 206, 206, 206, 221, 263, 275, 280, 327, 332, 398, 399, 431, 451, 454, 473, 510, 536, 546, 744, 813, 821], "permittivity_that_each_adds": [0.59, 0.1, 0.01, 0.15, 0.14, 0.58, 0.09, 0.57, 0.04, 0.35, 0.18, 0.13, 0.13, 0.06, 0.0, 0.01, 0.23, 0.11, 0.0, 0.15, 0.18, 0.09, 0.19, 0.12, 0.29, 0.0, 0.06, 0.02, 0.04, 0.05, 0.05, 0.11, 0.0, 0.08, 0.06, 0.03, 0.0, 0.05, 0.11, 0.11, 0.05, 0.04], "other_optical_frequencies_cm-1": [54, 66, 81, 104, 114, 139, 143, 182, 202, 218, 266, 429, 450, 508, 744], "highest_polar_longitudinal_frequency_cm-1": 834}, "structure": {"cell": {"a": 4.69, "b": 8.106, "c": 12.205}, "sites": [["Sr", "4a", 0.1114, 0.0799, 0.1434], ["Ge", "4a", 0.2392, 0.3436, 0.5687], ["O", "4a", 0.022, 0.823, 0.0372], ["S", "4a", 0.0909, 0.4158, 0.0312], ["S", "4a", 0.1086, 0.2622, 0.7299]], "relaxed_in": "r²SCAN", "starting_structure": "a guess, made by putting other elements into another crystal's structure, and relaxing or resizing it with learned potentials"}, "ground_state": {"method": "r²SCAN", "program": "dft", "energy_above_hull_meV_per_atom": 0, "magnetic_order": "none"}, "notes_on_the_results": {"notes": ["Of the 5.38 that the ions add to the mean permittivity, 0.59 comes from the vibration at 44 cm⁻¹ (kinetic energy 66% Sr and 30% S), 0.58 from that at 84 cm⁻¹ (42% Sr, 22% Ge, 19% S and 17% O) and 0.57 from that at 96 cm⁻¹ (43% Sr, 36% Ge and 15% S). The polar vibrations' mean frequency, weighted by what each adds and taken over inverse squares, is 90 cm⁻¹.", "The lowest optical vibration's kinetic energy is 66% Sr and 30% S, and the highest one's 93% O."]}, "run_times": {"this_property": ["r²SCAN DFPT Γ-point phonons, permittivity and Born charges with their ground state (20 atoms, 24 k-points, further k-points of its own for the field's response): 75 s on 16 vCPUs (AMD EPYC)."]}}